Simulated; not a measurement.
{"subject": "Segregation of Y to the Σ5 (310)[001] symmetric tilt boundary of Cu (fcc)", "series": ["Guests at the Σ5 (310)[001] symmetric tilt boundary of Cu (fcc), in which the guest changes", "Y at the grain boundaries of Cu (fcc), in which the boundary changes", "Y at the Σ5 (310)[001] symmetric tilt boundary of fcc metals, in which the host changes"], "method": "Plane-wave PAW r²SCAN, at a cutoff of 450 eV, with no spin–orbit coupling, zero-point energy or entropy. The periodic cell has 160 sites and one guest for every 0.81 nm² of the boundary, 9.1 Å from its images. Its size is fixed, and its second boundary, whose atoms are held, is 11.6 Å away. The learned potential PET-MAD proposed forms at the boundary from 22 starts. r²SCAN relaxed 7 of those forms, mostly the likeliest to be lowest. The perfect crystal, in a cell of 108 sites, was searched likewise. The starts had the guest both on sites and in holes, and an atom that it replaces goes to the perfect crystal. A guest beside a vacancy wasn't tried, and a large one may lie lower there. Relaxations ran to 0.015 eV/Å, looser than the program's default, on 4 k-points with a Gaussian smearing of 0.25 eV. Each energy is a single point on 32 k-points, at a smearing of 0.15 eV, with a search for lower electronic states, extrapolated to no smearing. In those the program solves a few k-points and interpolates to the rest, which isn't its default, and the search's trials take a coarser mesh. The other cells' meshes are about as dense. The other methods are such single points on r²SCAN's lowest structures, scaled to their own volume of Cu: PBEsol (360 eV, lengths × 0.9964) and RPBE (360 eV, lengths × 1.0269). Neighbours are an element's atoms up to 1.25 times as far as its nearest. A segregation energy is a form's energy less that of the guest's lowest form in the perfect crystal, so a negative one means that the boundary binds it. Whether the guest would dissolve or precipitate isn't tested.", "known_errors": "In our tests on 14 cases in metals, twice the area moved the lowest segregation energy by 0.04 eV on average (6% of the mean size, and at most 0.20 eV), and the change in the work of separation by 0.05 eV on average (5% of the mean size, and at most 0.39 eV). Harder searches on other potentials found a form over 0.05 eV lower, in the bulk or at the boundary, in none of 40 random cases, and on the faces in 1 of 40.", "lab_check": "This sort missed its lab check, of segregation energies in metals. Differences between guests' enthalpies in one metal were off by 0.43 eV, or 139% of their measured size. The median of three of our higher-energy boundaries stood for a polycrystal. Ours is the lowest site's energy at 0 K, while a measurement is made hot, and averages over many sites.", "clean_boundary": {"method": "r²SCAN", "crystal": "fcc", "sigma": 5, "disorientation_deg": 36.87, "energy_J_m2": 0.972, "excess_volume_A": 0.33, "work_of_separation_J_m2": 2.82, "roomiest_hole_radius_A": 2.03, "roomiest_hole_radius_in_the_bulk_A": 1.79, "repeat_in_coincidence_cells": 1, "found_by": "A search of 1,189 trials on interatomic potentials, ranked by the learned PET-MAD, varied the grains' slide, the boundary's number of atoms and its repeat, at the crystal's composition. r²SCAN relaxed the lowest candidates, and this is the lowest of those that ended soundly, or the simplest that ties with it."}, "in_the_perfect_crystal": [{"form": "in place of Cu", "r²SCAN": {"site_without_the_guest": {"neighbours": "12 Cu at a mean 2.53 Å", "Voronoi_volume_A3": 11.4}, "guest_to_neighbours_A": {"Cu": [2.68, 2.68, 2.68, 2.68, 2.68, 2.68, 2.68, 2.68, 2.68, 2.68, 2.68, 2.68]}, "guest_Voronoi_volume_A3": 13.6, "largest_move_of_the_host_A": 0.15, "guest_Bader_charge_e": 1.51}}], "at_the_boundary": [{"form": "in place of Cu, on the plane (the roomiest site)", "such_places_per_nm2": 4.95, "r²SCAN": {"site_without_the_guest": {"neighbours": "14 Cu at a mean 2.75 Å", "Voronoi_volume_A3": 14.1}, "guest_to_neighbours_A": {"Cu": [2.77, 2.77, 2.77, 2.77, 2.79, 2.79, 2.9, 2.91, 2.91, 2.91, 2.92, 2.92, 2.97, 2.97]}, "guest_Voronoi_volume_A3": 16.0, "largest_move_of_the_host_A": 0.2, "guest_Bader_charge_e": 1.69, "segregation_energy_eV": -2.26}}, {"form": "in place of Cu, 1.6 Å from the plane", "such_places_per_nm2": 9.89, "r²SCAN": {"site_without_the_guest": {"neighbours": "11 Cu at a mean 2.54 Å", "Voronoi_volume_A3": 12.2}, "guest_off_that_site_A": 0.49, "guest_to_neighbours_A": {"Cu": [2.72, 2.72, 2.78, 2.78, 2.83, 2.83, 2.84, 2.86, 2.87, 2.88, 2.96, 2.96, 2.98, 3.11, 3.31]}, "guest_Voronoi_volume_A3": 15.9, "largest_move_of_the_host_A": 0.65, "guest_Bader_charge_e": 1.68, "segregation_energy_eV": -1.38}}, {"form": "on a site of Cu, whose atom it has pushed into a hole, 1.6 Å from the plane", "such_places_per_nm2": 9.89, "r²SCAN": {"site_without_the_guest": {"neighbours": "11 Cu at a mean 2.54 Å", "Voronoi_volume_A3": 12.2}, "guest_off_that_site_A": 0.5, "guest_to_neighbours_A": {"Cu": [2.7, 2.72, 2.77, 2.79, 2.82, 2.83, 2.84, 2.88, 2.89, 2.9, 2.98, 3.0, 3.01, 3.21, 3.25]}, "guest_Voronoi_volume_A3": 16.1, "largest_move_of_the_host_but_for_the_pushed_atom_A": 1.39, "guest_Bader_charge_e": 1.68, "segregation_energy_eV": -1.3}}, {"form": "off its site, on the plane, with one Cu site (the tightest) left empty 1.9 Å away", "such_places_per_nm2": 4.95, "r²SCAN": {"site_without_the_guest": {"neighbours": "10 Cu at a mean 2.47 Å", "Voronoi_volume_A3": 11.4}, "guest_off_that_site_A": 1.85, "guest_to_neighbours_A": {"Cu": [2.63, 2.7, 2.7, 2.71, 2.71, 2.73, 2.89, 2.9, 3.08, 3.09, 3.12, 3.13, 3.15]}, "guest_Voronoi_volume_A3": 16.9, "largest_move_of_the_host_A": 2.06, "guest_Bader_charge_e": 1.67, "segregation_energy_eV": -0.88}}, {"form": "interstitial, with an atom of Cu pushed out of its site, on the plane", "such_places_per_nm2": 4.95, "r²SCAN": {"site_without_the_guest": {"neighbours": "10 Cu at a mean 2.47 Å", "Voronoi_volume_A3": 11.4}, "guest_off_that_site_A": 1.67, "guest_to_neighbours_A": {"Cu": [2.66, 2.7, 2.71, 2.71, 2.72, 2.78, 2.9, 2.93, 3.05, 3.07, 3.2, 3.2, 3.2, 3.2]}, "guest_Voronoi_volume_A3": 17.2, "largest_move_of_the_host_but_for_the_pushed_atom_A": 1.92, "guest_Bader_charge_e": 1.69, "segregation_energy_eV": -0.83}}, {"form": "in place of Cu, 2.1 Å from the plane", "such_places_per_nm2": 9.89, "r²SCAN": {"site_without_the_guest": {"neighbours": "12 Cu at a mean 2.56 Å", "Voronoi_volume_A3": 11.8}, "guest_off_that_site_A": 0.41, "guest_to_neighbours_A": {"Cu": [2.61, 2.71, 2.72, 2.73, 2.83, 2.84, 2.84, 2.85, 2.89, 2.89, 2.92, 2.93]}, "guest_Voronoi_volume_A3": 15.7, "largest_move_of_the_host_A": 0.63, "guest_Bader_charge_e": 1.63, "segregation_energy_eV": -0.81}}], "lowest_form": {"segregation_energy_eV": {"r²SCAN": -2.26, "PBEsol": -2.24, "RPBE": -1.95}, "agreement": "The methods agree on the sign. In r²SCAN, PBEsol and RPBE the boundary binds the guest. They span 0.31 eV, or 14% of the largest."}, "cohesion": {"method": "The cell is parted at the weakest cut that was found for the clean boundary (others may be as weak) by 13 Å of vacuum, with a dipole correction, and relaxed. The change in the work of separation is the guest's energy on the faces less that in its lowest form at the boundary (Rice and Wang's measure), so a positive one strengthens it and a negative one embrittles it. This is ideal brittle parting, with no plasticity, and it matters only as far as the guest gathers there. r²SCAN relaxed 3 of the potential's forms on the faces.", "lab_check": "This sort passed its lab check, of the sign of a guest's effect on cohesion in metals. Most of those measurements are loose, and the size of the change is unchecked.", "with_the_guest_in_its_lowest_form_on_or_just_under_either_face": {"form": "in place of Cu, 0.6 Å beyond the outermost plane of a face", "r²SCAN": {"site_without_the_guest": {"neighbours": "6 Cu at a mean 2.46 Å"}, "guest_off_that_site_A": 0.56, "guest_to_neighbours_A": {"Cu": [2.78, 2.79, 2.79, 2.8, 2.8, 2.89]}, "largest_move_of_the_host_A": 0.13, "guest_Bader_charge_e": 1.6, "change_in_work_function_eV": -0.98, "segregation_energy_eV": -2.0}, "change_in_work_of_separation_eV_per_guest": {"r²SCAN": 0.25, "PBEsol": 0.29, "RPBE": 0.58}, "at_this_coverage": {"r²SCAN": {"J_m2": 0.05, "percent_of_the_clean_work": 1.8}}, "agreement": "The methods agree on the sign. In r²SCAN, PBEsol and RPBE it raises the work of separation of the boundary. They span 0.33 eV, or 57% of the largest.", "on_another_form": "In RPBE the change is that of another of r²SCAN's forms there, which lies lower in that method."}, "with_the_guest_left_where_that_cut_finds_it": {"form": "in place of Cu, 0.2 Å beyond the outermost plane of a face", "r²SCAN": {"site_without_the_guest": {"neighbours": "8 Cu at a mean 2.49 Å"}, "guest_off_that_site_A": 0.76, "guest_to_neighbours_A": {"Cu": [2.72, 2.73, 2.85, 2.85, 2.95, 2.96, 2.96, 3.05]}, "largest_move_of_the_host_A": 0.2, "guest_Bader_charge_e": 1.67, "change_in_work_function_eV": -0.62, "segregation_energy_eV": -1.99}, "change_in_work_of_separation_eV_per_guest": {"r²SCAN": 0.27, "PBEsol": 0.32, "RPBE": 0.58}, "at_this_coverage": {"r²SCAN": {"J_m2": 0.05, "percent_of_the_clean_work": 1.9}}, "agreement": "The methods agree on the sign. In r²SCAN, PBEsol and RPBE it raises the work of this parting, which isn't the easiest. They span 0.31 eV, or 53% of the largest."}}, "structure": {"about": "The lowest form at the boundary, relaxed in r²SCAN, in Å, from the guest outwards. The boundary is normal to z.", "cell": [[7.151, 5.654, 0.0], [-7.151, 5.654, 0.0], [0.0, 0.0, 23.268]], "atoms": "Y 0.00 0.00 0.00; Cu 1.95 1.57 1.19; Cu 1.95 1.57 -1.19; Cu -1.96 1.56 -1.19; Cu -1.95 1.57 1.19; Cu -1.86 -2.08 0.00; Cu 1.86 -2.08 0.00; Cu 1.81 -0.74 2.14; Cu -1.82 -0.74 2.15; Cu 1.81 -0.73 -2.15; Cu -1.82 -0.74 -2.15; Cu 0.00 0.97 -2.75; Cu 0.00 0.97 2.75; Cu 0.00 -2.52 1.57; Cu 0.00 -2.52 -1.57; Cu 3.49 -0.12 0.00; Cu -3.50 -0.12 0.00; Cu 0.00 3.17 -1.52; Cu 0.00 3.17 1.52; Cu 0.00 -1.32 3.82; Cu 0.00 -1.32 -3.82; Cu 1.85 3.74 0.00; Cu -1.86 3.74 0.00; Cu 3.54 -2.40 1.66; Cu -3.54 -2.41 1.66; Cu 3.54 -2.41 -1.66; Cu -3.54 -2.40 -1.66; Cu 1.79 2.65 -3.34; Cu 1.79 2.65 3.34; Cu -1.79 2.65 -3.34; Cu -1.79 2.65 3.34; Cu 3.61 0.90 2.78; Cu 3.61 0.90 -2.79; Cu -3.61 0.90 2.79; Cu -3.61 0.90 -2.79; Cu 1.78 0.36 4.42; Cu -1.79 0.36 4.43; Cu 1.78 0.37 -4.43; Cu -1.79 0.37 -4.43; Cu 1.77 -3.02 3.31; Cu 1.77 -3.02 -3.31; Cu -1.77 -3.02 3.31; Cu -1.77 -3.02 -3.31; Cu 0.00 2.06 -5.03; Cu 0.00 2.06 5.03; Cu 3.58 -1.34 3.89; Cu 3.58 -1.33 -3.90; Cu -3.59 -1.34 3.89; Cu -3.59 -1.33 -3.90; Cu 0.00 -4.78 2.73; Cu 0.00 -4.78 -2.73; Cu 0.00 5.52 0.00; Cu 5.34 1.41 -1.16; Cu -5.34 1.41 1.16; Cu 5.34 1.41 1.16; Cu -5.34 1.41 -1.16; Cu 0.00 4.30 3.85; Cu 0.00 4.30 -3.86; Cu 5.38 -0.78 -2.14; Cu 5.38 -0.78 2.14; Cu -5.38 -0.79 2.14; Cu -5.38 -0.79 -2.14; Cu 0.00 -0.21 6.11; Cu 0.00 -0.21 -6.11; Cu 1.77 -1.89 5.56; Cu 1.77 -1.89 -5.56; Cu -1.78 -1.89 5.56; Cu -1.78 -1.89 -5.56; Cu 0.00 -3.59 4.99; Cu 0.00 -3.59 -4.99; Cu 3.58 2.06 5.01; Cu 3.58 2.06 -5.01; Cu -3.59 2.06 5.01; Cu -3.59 2.06 -5.01; Cu 1.78 3.76 -5.58; Cu 1.78 3.76 5.58; Cu -1.78 3.75 -5.58; Cu -1.78 3.76 5.58; Cu 5.38 0.35 4.43; Cu 5.38 0.35 -4.43; Cu -5.38 0.35 4.43; Cu -5.39 0.35 -4.43; Cu 1.79 1.49 6.68; Cu -1.80 1.49 6.68; Cu 1.79 1.50 -6.69; Cu -1.80 1.49 -6.68; Cu 3.57 -0.20 6.12; Cu 3.57 -0.20 -6.12; Cu -3.58 -0.20 6.12; Cu -3.58 -0.20 -6.12; Cu 0.00 -2.46 7.26; Cu -0.01 -2.46 -7.26; Cu -0.01 3.19 -7.28; Cu 0.00 3.20 7.28; Cu 1.78 -0.77 7.82; Cu 1.78 -0.77 -7.82; Cu -1.79 -0.77 7.82; Cu -1.79 -0.77 -7.82; Cu 1.78 -4.16 -6.68; Cu 1.78 -4.16 6.68; Cu -1.79 -4.16 -6.68; Cu -1.79 -4.16 6.68; Cu 0.00 5.44 6.12; Cu 0.00 5.44 -6.12; Cu 0.00 0.91 8.35; Cu -0.01 0.91 -8.35; Cu 3.56 -2.46 -7.26; Cu 3.57 -2.46 7.26; Cu -3.57 -2.46 7.26; Cu -3.57 -2.46 -7.26; Cu 3.57 0.91 8.35; Cu 3.57 0.91 -8.36; Cu -3.58 0.91 8.35; Cu -3.58 0.91 -8.36; Cu 1.79 2.65 8.94; Cu 1.79 2.65 -8.94; Cu -1.80 2.65 8.94; Cu -1.80 2.65 -8.94; Cu 5.36 -0.77 -7.82; Cu 5.36 -0.77 7.82; Cu -5.37 -0.77 -7.82; Cu -5.37 -0.77 7.82; Cu 1.78 -3.00 -8.94; Cu 1.78 -3.00 8.94; Cu -1.79 -3.00 -8.94; Cu -1.79 -3.00 8.94; Cu 0.00 -4.74 8.36; Cu -0.01 -4.74 -8.36; Cu 0.00 -1.34 9.54; Cu -0.01 -1.34 -9.54; Cu 1.78 0.36 10.07; Cu 1.78 0.36 -10.07; Cu -1.79 0.36 10.07; Cu -1.79 0.36 -10.07; Cu 3.57 -1.34 9.54; Cu 3.57 -1.34 -9.54; Cu -3.58 -1.34 9.54; Cu -3.58 -1.34 -9.54; Cu 0.00 4.31 9.55; Cu -0.01 4.31 -9.55; Cu -0.01 2.09 10.49; Cu -0.01 2.09 -10.49; Cu -0.01 -3.57 10.49; Cu -0.01 -3.57 -10.49; Cu 3.57 2.09 10.49; Cu 3.57 2.09 -10.49; Cu -3.58 2.09 10.49; Cu -3.58 2.09 -10.49; Cu 5.36 0.36 10.07; Cu 5.36 0.36 -10.07; Cu -5.37 0.36 10.07; Cu -5.37 0.36 -10.07; Cu -0.01 -0.15 -11.63; Cu 1.78 -1.98 -11.63; Cu -1.79 -1.98 -11.63; Cu 3.57 -0.15 -11.63; Cu -3.58 -0.15 -11.63; Cu 1.78 3.67 -11.63; Cu -1.79 3.67 -11.63; Cu -0.01 5.51 -11.63"}, "run_times": ["relaxations with the learned potential PET-MAD, which propose the guest's sites, 3 runs (108 to 160 atoms): 93 to 382 s each on 16 vCPUs (AMD EPYC, Intel Xeon).", "r²SCAN relaxation, 19 runs (108 to 161 atoms): 94 to 1,755 s each on 8 vCPUs (AMD EPYC, AMD EPYC 9755, Intel Xeon).", "r²SCAN single point, with a search for lower electronic states, in the DFT code, 5 runs (108 to 160 atoms): 354 to 3,756 s each on 16 vCPUs (AMD EPYC, Intel Xeon).", "PBEsol stresses of the perfect crystal, for its lattice, in the DFT code (1 atoms): 4 s on 16 vCPUs (AMD EPYC).", "PBEsol single point, with a search for lower electronic states, in the DFT code, 2 runs (108 atoms): 319 to 397 s each on 8 vCPUs (AMD EPYC, Intel Xeon).", "RPBE stresses of the perfect crystal, for its lattice, in the DFT code (1 atoms): 5 s on 16 vCPUs (AMD EPYC).", "RPBE single point, with a search for lower electronic states, in the DFT code, 2 runs (108 atoms): 466 to 495 s each on 8 vCPUs (AMD EPYC, Intel Xeon).", "r²SCAN single point, with a search for lower electronic states, in the DFT code, 2 runs (160 atoms): 67 to 87 s each on one H200.", "r²SCAN single point, with a search for lower electronic states, in the DFT code, 6 runs (160 to 161 atoms): 54 to 60 s each on one H100.", "PBEsol single point, with a search for lower electronic states, in the DFT code, 2 runs (160 atoms): 970 to 1,820 s each on 16 vCPUs (AMD EPYC, Intel Xeon).", "PBEsol single point, with a search for lower electronic states, in the DFT code, 3 runs (160 atoms): 26 to 38 s each on one H100.", "RPBE single point, with a search for lower electronic states, in the DFT code, 2 runs (160 atoms): 630 to 917 s each on 16 vCPUs (AMD EPYC).", "RPBE single point, with a search for lower electronic states, in the DFT code (160 atoms): 26 s on one H200.", "r²SCAN relaxation, 6 runs (160 atoms): 147 to 422 s each on 16 vCPUs (AMD EPYC, Intel Xeon).", "RPBE single point, with a search for lower electronic states, in the DFT code, 2 runs (160 atoms): 36 to 46 s each on one H100."]}